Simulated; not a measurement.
{"series": "Ordered monolayers: R = undec-10-enyl; bare Co(0001); 3.81 molecules per nm²", "what_changes": "the head", "about": "These values are gathered from the members' own records, and the series may have further members that aren't given here. A pair of members is compared in the methods that have both. The methods disagree on it if two put it in opposite orders, each by more than any stated margin, and it's otherwise too close to tell if one is within that margin. Signs are counted likewise. A percentage is null where the mean size is within the margin. Agreement between methods doesn't show that they're right.", "quantities": [{"quantity": "the energy of the equation, per molecule, in eV", "methods_and_checks": ["Plane-wave PAW DFT in VASP 6.6.1, at 0 K with no vibrations. rev-vdW-DF2 relaxed the structures, and r²SCAN+rVV10, optB88-vdW and BEEF-vdW are single points on those. These calculations missed our marks against measured monolayers, as their changes of work function are off by 69 to 87%, mostly too negative, and their energies are unchecked. A second, harder search of 55 random layers found a packing over 0.1 eV lower for 3 of them, by up to 0.3 eV (16%). It moved their changes of work function, which depend strongly on the packing, by about 0.14 eV (12%) on average, and by up to 1.6 eV."], "members": [{"member": "R–COOH → RCOO* + ½ H₂", "rev-vdW-DF2": -1.87, "r²SCAN+rVV10": -1.93, "optB88-vdW": -2.31, "BEEF-vdW": -1.52}, {"member": "R–PO(OH)₂ → RPO₃H* + ½ H₂", "rev-vdW-DF2": -2.44, "r²SCAN+rVV10": -2.7, "optB88-vdW": -2.91, "BEEF-vdW": -1.62}, {"member": "R–SH → RS* + ½ H₂", "rev-vdW-DF2": -2.55, "r²SCAN+rVV10": -2.54, "optB88-vdW": -2.81, "BEEF-vdW": -1.93}], "agreement": {"margin": 0.1, "all methods": {"on_each_member's_sign": {"agree": 3, "disagree": 0}, "on_each_pair's_order": {"agree": 1, "disagree": 1, "too_close_to_tell": 1}}, "r²SCAN+rVV10 against rev-vdW-DF2": {"on_each_member's_sign": {"agree": 3, "disagree": 0}, "on_each_pair's_order": {"agree": 2, "disagree": 1}, "mean_difference": -0.103, "mean_absolute_difference_as_percent_of_the_mean_size": 4.8, "mean_absolute_difference_in_changes_between_members_as_percent_of_their_mean_size": 39.7}, "optB88-vdW against rev-vdW-DF2": {"on_each_member's_sign": {"agree": 3, "disagree": 0}, "on_each_pair's_order": {"agree": 2, "disagree": 0, "too_close_to_tell": 1}, "mean_difference": -0.39, "mean_absolute_difference_as_percent_of_the_mean_size": 17.1, "mean_absolute_difference_in_changes_between_members_as_percent_of_their_mean_size": 30.9}, "BEEF-vdW against rev-vdW-DF2": {"on_each_member's_sign": {"agree": 3, "disagree": 0}, "on_each_pair's_order": {"agree": 2, "disagree": 0, "too_close_to_tell": 1}, "mean_difference": 0.597, "mean_absolute_difference_as_percent_of_the_mean_size": 26.1, "mean_absolute_difference_in_changes_between_members_as_percent_of_their_mean_size": 69.1}}}, {"quantity": "the change of work function, in eV", "methods_and_checks": ["Plane-wave PAW DFT in VASP 6.6.1, at 0 K with no vibrations. rev-vdW-DF2 relaxed the structures, and r²SCAN+rVV10, optB88-vdW and BEEF-vdW are single points on those. These calculations missed our marks against measured monolayers, as their changes of work function are off by 69 to 87%, mostly too negative, and their energies are unchecked. A second, harder search of 55 random layers found a packing over 0.1 eV lower for 3 of them, by up to 0.3 eV (16%). It moved their changes of work function, which depend strongly on the packing, by about 0.14 eV (12%) on average, and by up to 1.6 eV."], "members": [{"member": "R–COOH → RCOO* + ½ H₂", "rev-vdW-DF2": -1.11, "r²SCAN+rVV10": -1.18, "optB88-vdW": -1.07, "BEEF-vdW": -0.95}, {"member": "R–PO(OH)₂ → RPO₃H* + ½ H₂", "rev-vdW-DF2": -1.3, "r²SCAN+rVV10": -1.37, "optB88-vdW": -1.25, "BEEF-vdW": -1.14}, {"member": "R–SH → RS* + ½ H₂", "rev-vdW-DF2": -1.64, "r²SCAN+rVV10": -1.74, "optB88-vdW": -1.6, "BEEF-vdW": -1.48}], "agreement": {"margin": 0.3, "all methods": {"on_each_member's_sign": {"agree": 3, "disagree": 0}, "on_each_pair's_order": {"agree": 2, "disagree": 0, "too_close_to_tell": 1}}, "r²SCAN+rVV10 against rev-vdW-DF2": {"on_each_member's_sign": {"agree": 3, "disagree": 0}, "on_each_pair's_order": {"agree": 2, "disagree": 0, "too_close_to_tell": 1}, "mean_difference": -0.08, "mean_absolute_difference_as_percent_of_the_mean_size": 5.9, "mean_absolute_difference_in_changes_between_members_as_percent_of_their_mean_size": 5.7}, "optB88-vdW against rev-vdW-DF2": {"on_each_member's_sign": {"agree": 3, "disagree": 0}, "on_each_pair's_order": {"agree": 2, "disagree": 0, "too_close_to_tell": 1}, "mean_difference": 0.0433, "mean_absolute_difference_as_percent_of_the_mean_size": 3.2, "mean_absolute_difference_in_changes_between_members_as_percent_of_their_mean_size": 1.9}, "BEEF-vdW against rev-vdW-DF2": {"on_each_member's_sign": {"agree": 3, "disagree": 0}, "on_each_pair's_order": {"agree": 2, "disagree": 0, "too_close_to_tell": 1}, "mean_difference": 0.16, "mean_absolute_difference_as_percent_of_the_mean_size": 11.9, "mean_absolute_difference_in_changes_between_members_as_percent_of_their_mean_size": 0.0}}}]}